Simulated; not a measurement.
{"material": "P6₃/mmc Ru(10-11) on Cm ScAl₃N₄(010) [wurtzite (11-20)]", "family": "metals on semiconductors and insulators", "design": {"substrate": "ScAl3N4", "film": "Ru", "fit": 1}, "method": "One abrupt interface between two stoichiometric slabs in vacuum, at 0 K, with the film strained to the substrate. Indices are on the axes of each space group's standard setting. Each crystal was relaxed beforehand in r²SCAN+rVV10 in VASP. The learned potential PET-MAD ranked its faces and endings, and with D3 chose the arrangement, and but for magnetic metals and some other magnets set the film's thinning and inner displacements and each slab's far face, which DFT holds as they are. r²SCAN+rVV10 in our DFT code (PAW, 480 eV, dipole correction) relaxed up to 6 Å on each side of the interface, and the same atoms of each slab alone, for up to three pairs of endings. The values are those of the pair with the highest work of separation less the cost of its two cuts, which is the potential's less what the bare slabs gain in DFT. Band edges are those of the unstrained bulk crystals in HSE06, plus any spin–orbit shift from r²SCAN in VASP, lined up by the atoms' potentials in each slab's middle, and followed to the interface along any field there.", "check_against_measurements": {"summary": "The barriers were compared with published measurements on 249 pairs, whatever face was measured and with a pair's two barriers related by its measured gap, and were 0.45 eV off for electrons and 0.53 for holes (root mean square), with the largest misses on wide gaps. Their differences between two substrates under one metal beat predicting none, though for electrons only narrowly without the gaps of over 5 eV, but those between two metals on one substrate didn't: they were 0.44 eV off against 0.38, though 70% of those measured at 0.2 eV or more had the right sign. The works were compared with those of 62 pairs, mostly from liquid drops on ceramics or glass and then raised by 28% (the median by which the solid metals' calculated surface energies exceed their liquids' measured surface tensions), and were 0.76 J/m² too high on average, most of all on nitrides, SiC and diamond, and their differences were worse than predicting none (1.04 against 0.54 J/m²). The dipole is unchecked. Where two metals' barriers were calculated to differ by 0.65 eV or more, the measured difference was typically a third of that, so a ranking of metals is the calculation's, and may not hold in real contacts. The 25 electron barriers that were calculated at 0.6 eV or less, with 1.5 eV or more for holes, were 0.5 eV too low on average. About a fifth of the library was added after this comparison: most of its magnets, ordered alloys and semimetals, every crystal of over 24 atoms, and those with Pr, Nd or a noble gas. Eleven electron barriers with those metals, seven of them Cr's, were then 0.77 eV off, or 0.43 without Cr on BN, which was 2.2 eV too low. Three more were stopped unfinished.", "properties": {"electron barrier": {"bar": "missed, with an error in a change of substrate of 0.63 eV, against a bar of 0.40 and 1.31 for predicting no change", "least_change_taken_as_resolved": "0.65 eV"}, "hole barrier": {"bar": "missed, with an error in a change of substrate of 0.80 eV, against a bar of 0.40 and 1.71 for predicting no change", "least_change_taken_as_resolved": "0.8 eV"}}, "failed": {"a barrier's change between two metals on one substrate": "an error of 0.44 eV, against a bar of 0.40 and 0.38 for predicting no change", "work of separation": "an error in a change of 1.04 J/m², against a bar of 0.45 and 0.54 for predicting no change"}}, "known_limit": "Against measurements of liquid metals on crystals with a gap, this method's works of separation did worse than predicting no change. They are those of ideal, clean faces, and can be many times the measured ones, above all on diamond, SiC and nitrides. Our DFT code often warns that a k-mesh, which is shifted off Γ, lacks the crystal's symmetry. For 107 bulk crystals with that warning, the HSE06 gaps were within 0.1 eV of VASP's. Its effect on the slabs is untested.", "warnings": ["ScAl₃N₄ is a small ordered cell, which stands for a crystal whose mixed atoms are usually disordered. Its gap and band edges may differ from a random one's by a few tenths of an eV.", "Nothing tests how far the two crystals would react in time, or whether this interface could be grown. Other faces, endings or oxygen contents can give very different values."], "substrate": {"formula": "ScAl3N4", "space_group": "Cm", "lattice_lengths_A": [11.554, 3.202, 5.592], "face": "(010)", "cells_in_the_ending": 1, "outer_planes_before_relaxing": "ScAl₃N₄, ScAl₃N₄ at 1.6 Å", "on_the_relaxed_bare_face": "each element's outermost atom lies at a depth of 0.0 Å for Sc, 0.1 Å for N and 0.4 Å for Al", "hse06_gap_eV": 5.04, "r2scan_rvv10_gap_without_spin_orbit_coupling_eV": 4.23, "spin_orbit_coupling_included": false, "bare_ionisation_energy_eV": 6.02, "bare_electron_affinity_eV": 0.98}, "film": {"formula": "Ru", "space_group": "P6_3/mmc", "lattice_lengths_A": [2.699, 2.699, 4.267], "face": "(10-11)", "cells_in_the_ending": 1, "outer_planes_before_relaxing": "Ru, Ru at 0.3 Å, Ru at 2.1 Å, Ru at 2.4 Å", "note": "The lattice lengths are the unstrained crystal's, and the bare levels the strained film's.", "bare_work_function_eV": 4.99}, "fit": "4 cells of Ru(10-11) on 1 of ScAl₃N₄(010), with [1-210] along [001], in 56.5 Å² and 144 atoms; the film is strained by +3.9% and +3.6% in the plane and −2.5% along its normal", "values": {"electron_barrier_eV": 2.47, "hole_barrier_eV": 2.57, "work_of_separation_J_per_m2": 2.6, "shortest_distance_across_A": 2.11, "interface_dipole_eV": 1.53}, "standard_errors": {}, "definitions": {"electron_barrier_eV": "The substrate's conduction edge less the Fermi level.", "hole_barrier_eV": "The Fermi level less the substrate's valence edge.", "work_of_separation_J_per_m2": "The energy to part the interface into two relaxed slabs, with the film still strained.", "shortest_distance_across_A": "The shortest distance between an atom of the substrate and one of the film.", "interface_dipole_eV": "How far joining raises the film's levels against the substrate's, from where a common vacuum level puts them."}, "search": ["the learned potential PET-MAD, with D3's dispersion, relaxed 32 placings, and has a work of separation of 2.74 J/m² for this one", "ScAl₃N₄ ends, before relaxing and in one cell of its face, in ScAl₃N₄, ScAl₃N₄ at 1.6 Å", "Ru ends, before relaxing and in one cell of its face, in Ru, Ru at 0.3 Å, Ru at 2.1 Å, Ru at 2.4 Å", "ScAl₃N₄'s indices are on its ordered cell's axes, and its (010) is the (11-20) face of its parent wurtzite"], "other_endings": [], "bonding": "shortest distance across 2.11 Å (Ru–N, the film's atom first); contacts within 1.17 times their covalent radii and 0.7 Å of both atoms' shortest: Ru–N 10.6 per nm² at 2.11–2.40 Å, Ru–Al 14.1 per nm² at 2.38–2.88 Å, Ru–Sc 5.3 per nm² at 2.53–2.81 Å", "structure": {"cell_A": [[5.592, 0.0, 0.0], [0.0, 10.111, 0.0], [0.0, 0.0, 43.2]], "symbols": "Sc Al Al Al N N N N Sc Al Al Al N N N N Sc Al Al Al N N N N Sc Al Al Al N N N N Sc Al Al Al N N N N Sc Al Al Al N N N N Sc Al Al Al N N N N Sc Al Al Al N N N N Sc Al Al Al N N N N Sc Al Al Al N N N N Sc Al Al Al N N N N Sc Al Al Al N N N N Ru Ru Ru Ru Ru Ru Ru Ru Ru Ru Ru Ru Ru Ru Ru Ru Ru Ru Ru Ru Ru Ru Ru Ru Ru Ru Ru Ru Ru Ru Ru Ru Ru Ru Ru Ru Ru Ru Ru Ru Ru Ru Ru Ru Ru Ru Ru Ru", "substrate_atoms": 96, "positions_from_the_learned_potential_A": [[2.72, 4.99, 6.72], [4.48, 2.71, 7.3], [3.01, 0.13, 7.17], [4.41, 7.66, 7.21], [4.64, 4.47, 7.0], [2.86, 1.93, 7.09], [4.55, 9.41, 6.8], [2.78, 6.93, 7.08], [0.03, 10.06, 8.4], [1.87, 7.6, 8.54], [5.57, 5.1, 8.49], [1.83, 2.55, 8.54], [2.0, 9.51, 8.54], [0.0, 7.06, 8.55], [1.73, 4.41, 8.42], [0.01, 2.03, 8.59], [2.77, 5.04, 10.07], [4.69, 2.62, 10.18], [2.84, 0.04, 10.14], [4.64, 7.6, 10.17], [4.78, 4.52, 10.14], [2.82, 2.01, 10.15], [4.58, 9.48, 10.07], [2.78, 7.12, 10.16], [0.0, 10.11, 11.73], [1.91, 7.68, 11.73], [0.04, 5.11, 11.73], [1.86, 2.54, 11.73], [2.0, 9.58, 11.73], [0.04, 7.07, 11.73], [1.76, 4.41, 11.73], [0.0, 2.08, 11.73], [2.8, 5.05, 13.33], [4.7, 2.63, 13.33], [2.83, 0.05, 13.33], [4.66, 7.6, 13.33], [4.79, 4.53, 13.33], [2.84, 2.01, 13.33], [4.55, 9.47, 13.33], [2.8, 7.13, 13.33], [0.0, 10.11, 14.93], [1.91, 7.68, 14.93], [0.04, 5.11, 14.93], [1.86, 2.54, 14.93], [2.0, 9.58, 14.93], [0.04, 7.07, 14.93], [1.76, 4.41, 14.93], [0.0, 2.08, 14.93], [2.8, 5.05, 16.53], [4.7, 2.63, 16.53], [2.83, 0.05, 16.53], [4.66, 7.6, 16.53], [4.79, 4.53, 16.53], [2.84, 2.01, 16.53], [4.55, 9.47, 16.53], [2.8, 7.13, 16.53], [0.0, 10.11, 18.13], [1.91, 7.68, 18.13], [0.04, 5.11, 18.13], [1.86, 2.54, 18.13], [2.0, 9.58, 18.13], [0.04, 7.07, 18.13], [1.76, 4.41, 18.13], [0.0, 2.08, 18.13], [2.79, 5.03, 19.76], [4.69, 2.62, 19.72], [2.83, 0.05, 19.71], [4.65, 7.6, 19.7], [4.79, 4.52, 19.72], [2.82, 2.02, 19.74], [4.55, 9.47, 19.74], [2.8, 7.11, 19.7], [5.59, 10.09, 21.34], [1.9, 7.66, 21.27], [0.02, 5.12, 21.29], [1.83, 2.56, 21.31], [1.99, 9.56, 21.28], [0.03, 7.07, 21.3], [1.75, 4.43, 21.42], [5.57, 2.07, 21.36], [2.73, 5.01, 23.09], [4.63, 2.62, 22.92], [2.81, 0.02, 22.87], [4.64, 7.62, 22.88], [4.71, 4.5, 22.85], [2.8, 1.98, 22.89], [4.53, 9.48, 22.96], [2.84, 7.06, 22.84], [5.55, 0.06, 24.57], [1.86, 7.64, 24.31], [5.5, 5.18, 24.36], [1.84, 2.4, 24.45], [1.84, 9.5, 24.31], [0.11, 6.99, 24.33], [1.65, 4.31, 24.76], [5.48, 2.19, 24.61], [0.31, 7.48, 36.48], [4.51, 9.71, 36.18], [0.31, 1.25, 34.61], [0.31, 8.64, 34.26], [4.51, 0.05, 32.58], [4.51, 7.43, 32.23], [0.32, 8.98, 30.61], [4.5, 1.22, 30.29], [4.52, 7.71, 28.62], [0.27, 10.1, 28.25], [4.47, 1.66, 26.59], [4.38, 8.94, 26.45], [1.71, 2.43, 36.48], [0.31, 4.65, 36.18], [1.71, 6.31, 34.61], [1.71, 3.58, 34.26], [0.31, 5.11, 32.58], [0.31, 2.37, 32.23], [1.7, 3.93, 30.58], [0.33, 6.24, 30.26], [0.26, 2.7, 28.62], [1.64, 5.1, 28.17], [0.26, 6.78, 26.51], [0.28, 3.78, 26.23], [3.11, 7.48, 36.48], [1.71, 9.71, 36.18], [3.11, 1.25, 34.61], [3.11, 8.64, 34.26], [1.71, 0.05, 32.58], [1.71, 7.43, 32.23], [3.11, 8.97, 30.62], [1.71, 1.21, 30.26], [1.7, 7.77, 28.58], [3.19, 0.05, 28.31], [1.77, 1.59, 26.81], [1.83, 9.13, 26.38], [4.51, 2.43, 36.48], [3.11, 4.65, 36.18], [4.51, 6.31, 34.61], [4.51, 3.58, 34.26], [3.11, 5.11, 32.58], [3.11, 2.37, 32.23], [4.51, 3.95, 30.6], [3.1, 6.25, 30.24], [3.15, 2.78, 28.6], [4.55, 5.05, 28.17], [3.08, 6.67, 26.64], [3.09, 3.96, 26.25]], "relaxed_positions_A": [[2.72, 4.99, 6.72], [4.48, 2.71, 7.3], [3.01, 0.13, 7.17], [4.41, 7.66, 7.21], [4.64, 4.47, 7.0], [2.86, 1.93, 7.09], [4.55, 9.41, 6.8], [2.78, 6.93, 7.08], [0.03, 10.06, 8.4], [1.87, 7.6, 8.54], [5.57, 5.1, 8.49], [1.83, 2.55, 8.54], [2.0, 9.51, 8.54], [0.0, 7.06, 8.55], [1.73, 4.41, 8.42], [0.01, 2.03, 8.59], [2.77, 5.04, 10.07], [4.69, 2.62, 10.18], [2.84, 0.04, 10.14], [4.64, 7.6, 10.17], [4.78, 4.52, 10.14], [2.82, 2.01, 10.15], [4.58, 9.48, 10.07], [2.78, 7.12, 10.16], [0.0, 10.11, 11.73], [1.91, 7.68, 11.73], [0.04, 5.11, 11.73], [1.86, 2.54, 11.73], [2.0, 9.58, 11.73], [0.04, 7.07, 11.73], [1.76, 4.41, 11.73], [0.0, 2.08, 11.73], [2.8, 5.05, 13.33], [4.7, 2.63, 13.33], [2.83, 0.05, 13.33], [4.66, 7.6, 13.33], [4.79, 4.53, 13.33], [2.84, 2.01, 13.33], [4.55, 9.47, 13.33], [2.8, 7.13, 13.33], [0.0, 10.11, 14.93], [1.91, 7.68, 14.93], [0.04, 5.11, 14.93], [1.86, 2.54, 14.93], [2.0, 9.58, 14.93], [0.04, 7.07, 14.93], [1.76, 4.41, 14.93], [0.0, 2.08, 14.93], [2.8, 5.05, 16.53], [4.7, 2.63, 16.53], [2.83, 0.05, 16.53], [4.66, 7.6, 16.53], [4.79, 4.53, 16.53], [2.84, 2.01, 16.53], [4.55, 9.47, 16.53], [2.8, 7.13, 16.53], [0.0, 10.11, 18.13], [1.91, 7.68, 18.13], [0.04, 5.11, 18.13], [1.86, 2.54, 18.13], [2.0, 9.58, 18.13], [0.04, 7.07, 18.13], [1.76, 4.41, 18.13], [0.0, 2.08, 18.13], [2.79, 5.02, 19.78], [4.69, 2.61, 19.73], [2.83, 0.06, 19.72], [4.65, 7.6, 19.71], [4.79, 4.52, 19.72], [2.82, 2.03, 19.74], [4.56, 9.48, 19.74], [2.81, 7.1, 19.7], [5.59, 10.07, 21.36], [1.91, 7.65, 21.28], [0.02, 5.12, 21.31], [1.82, 2.55, 21.33], [1.99, 9.55, 21.29], [0.04, 7.07, 21.29], [1.75, 4.42, 21.43], [5.56, 2.05, 21.34], [2.73, 5.0, 23.12], [4.62, 2.61, 22.92], [2.8, 0.01, 22.9], [4.66, 7.6, 22.9], [4.71, 4.49, 22.84], [2.78, 1.97, 22.91], [4.52, 9.46, 22.97], [2.85, 7.05, 22.83], [5.53, 0.04, 24.59], [1.91, 7.6, 24.36], [5.53, 5.15, 24.36], [1.8, 2.38, 24.48], [1.83, 9.46, 24.32], [0.15, 6.96, 24.32], [1.66, 4.28, 24.77], [5.46, 2.15, 24.57], [0.28, 7.51, 36.53], [4.48, 9.73, 36.22], [0.28, 1.28, 34.66], [0.28, 8.66, 34.3], [4.48, 0.08, 32.62], [4.48, 7.45, 32.27], [0.28, 9.01, 30.64], [4.48, 1.24, 30.31], [4.5, 7.72, 28.65], [0.24, 10.11, 28.28], [4.48, 1.68, 26.62], [4.37, 8.93, 26.47], [1.68, 2.45, 36.53], [0.28, 4.68, 36.22], [1.68, 6.34, 34.66], [1.68, 3.61, 34.3], [0.28, 5.13, 32.62], [0.29, 2.4, 32.27], [1.69, 3.95, 30.63], [0.28, 6.25, 30.29], [0.24, 2.72, 28.66], [1.64, 5.09, 28.2], [0.25, 6.75, 26.55], [0.26, 3.79, 26.28], [3.08, 7.51, 36.53], [1.68, 9.73, 36.22], [3.08, 1.28, 34.66], [3.08, 8.66, 34.3], [1.68, 0.08, 32.62], [1.68, 7.45, 32.27], [3.08, 9.01, 30.65], [1.68, 1.2, 30.3], [1.66, 7.75, 28.62], [3.16, 0.03, 28.31], [1.74, 1.6, 26.85], [1.78, 9.12, 26.43], [4.48, 2.45, 36.53], [3.08, 4.68, 36.22], [4.48, 6.34, 34.66], [4.48, 3.61, 34.3], [3.08, 5.13, 32.62], [3.08, 2.4, 32.27], [4.48, 3.98, 30.63], [3.07, 6.26, 30.28], [3.14, 2.78, 28.64], [4.52, 5.09, 28.21], [3.05, 6.68, 26.67], [3.08, 3.98, 26.3]], "largest_force_eV_per_A": 0.054}, "run_times": ["structure search with the learned potential PET-MAD and D3 (144 atoms): 318 s on 16 vCPUs (AMD EPYC).", "r²SCAN+rVV10 potentials and edges of a bulk crystal in our DFT code (8 atoms): 4 s on 16 vCPUs (AMD EPYC).", "HSE06 band edges of a bulk crystal in our DFT code (8 atoms): 8 s on 16 vCPUs (AMD EPYC).", "r²SCAN+rVV10 relaxation of a slab in our DFT code, 3 runs (48 to 144 atoms): 37 to 648 s each on 16 vCPUs (AMD EPYC).", "r²SCAN+rVV10 single point of a slab in our DFT code, 3 runs (48 to 144 atoms): 68 to 576 s each on 16 vCPUs (AMD EPYC)."]}